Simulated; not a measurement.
{"material": "I4₁/amd Mo₂N(001) on Fm-3m PbSe(100)", "family": "metals on semiconductors and insulators", "design": {"substrate": "PbSe", "film": "Mo2N", "fit": 1}, "method": "One abrupt interface between two stoichiometric slabs in vacuum, at 0 K, with the film strained to the substrate. Indices are on the axes of each space group's standard setting. Each crystal was relaxed beforehand in r²SCAN+rVV10 in VASP. The learned potential PET-MAD ranked its faces and endings, and with D3 chose the arrangement, and but for magnetic metals and some other magnets set the film's thinning and inner displacements and each slab's far face, which DFT holds as they are. r²SCAN+rVV10 in our DFT code (PAW, 480 eV, dipole correction) relaxed up to 6 Å on each side of the interface, and the same atoms of each slab alone, for up to three pairs of endings. The values are those of the pair with the highest work of separation less the cost of its two cuts, which is the potential's less what the bare slabs gain in DFT. Band edges are those of the unstrained bulk crystals in HSE06, plus any spin–orbit shift, lined up by the atoms' potentials in each slab's middle, and followed to the interface along any field there. The spin–orbit shifts of PbSe are HSE06's own, on that build. They're how far the whole zone's edges move, against the mean potential, when the coupling is turned on.", "check_against_measurements": {"summary": "The barriers were compared with published measurements on 249 pairs, whatever face was measured and with a pair's two barriers related by its measured gap, and were 0.45 eV off for electrons and 0.53 for holes (root mean square), with the largest misses on wide gaps. Their differences between two substrates under one metal beat predicting none, though for electrons only narrowly without the gaps of over 5 eV, but those between two metals on one substrate didn't: they were 0.44 eV off against 0.38, though 70% of those measured at 0.2 eV or more had the right sign. The works were compared with those of 62 pairs, mostly from liquid drops on ceramics or glass and then raised by 28% (the median by which the solid metals' calculated surface energies exceed their liquids' measured surface tensions), and were 0.76 J/m² too high on average, most of all on nitrides, SiC and diamond, and their differences were worse than predicting none (1.04 against 0.54 J/m²). The dipole is unchecked. Where two metals' barriers were calculated to differ by 0.65 eV or more, the measured difference was typically a third of that, so a ranking of metals is the calculation's, and may not hold in real contacts. The 25 electron barriers that were calculated at 0.6 eV or less, with 1.5 eV or more for holes, were 0.5 eV too low on average. About a fifth of the library was added after this comparison: most of its magnets, ordered alloys and semimetals, every crystal of over 24 atoms, and those with Pr, Nd or a noble gas. Eleven electron barriers with those metals, seven of them Cr's, were then 0.77 eV off, or 0.43 without Cr on BN, which was 2.2 eV too low. Three more were stopped unfinished.", "properties": {"electron barrier": {"bar": "missed, with an error in a change of substrate of 0.63 eV, against a bar of 0.40 and 1.31 for predicting no change", "least_change_taken_as_resolved": "0.65 eV"}, "hole barrier": {"bar": "missed, with an error in a change of substrate of 0.80 eV, against a bar of 0.40 and 1.71 for predicting no change", "least_change_taken_as_resolved": "0.8 eV"}}, "failed": {"a barrier's change between two metals on one substrate": "an error of 0.44 eV, against a bar of 0.40 and 0.38 for predicting no change", "work of separation": "an error in a change of 1.04 J/m², against a bar of 0.45 and 0.54 for predicting no change"}}, "known_limit": "Against measurements of liquid metals on crystals with a gap, this method's works of separation did worse than predicting no change. They are those of ideal, clean faces, and can be many times the measured ones, above all on diamond, SiC and nitrides. Our DFT code often warns that a k-mesh, which is shifted off Γ, lacks the crystal's symmetry. For 107 bulk crystals with that warning, the HSE06 gaps were within 0.1 eV of VASP's. Its effect on the slabs is untested.", "warnings": ["Nothing tests how far the two crystals would react in time, or whether this interface could be grown. Other faces, endings or oxygen contents can give very different values."], "caution": "Some of these results are doubtful; see the notes after them.", "substrate": {"formula": "PbSe", "space_group": "Fm-3m", "lattice_lengths_A": [6.145, 6.145, 6.145], "face": "(100)", "cells_in_the_ending": 1, "outer_planes_before_relaxing": "PbSe, PbSe at 3.1 Å", "on_the_relaxed_bare_face": "each element's outermost atom lies at a depth of 0.0 Å for Se and 0.0 Å for Pb", "hse06_gap_eV": 0.15, "r2scan_rvv10_gap_without_spin_orbit_coupling_eV": 0.57, "spin_orbit_coupling_included": true, "bare_ionisation_energy_eV": 4.46, "bare_electron_affinity_eV": 4.3}, "film": {"formula": "Mo2N", "space_group": "I4_1/amd", "lattice_lengths_A": [4.255, 4.255, 7.913], "face": "(001)", "cells_in_the_ending": 1, "outer_planes_before_relaxing": "Mo₂N, Mo₂N at 2.1 Å", "on_the_relaxed_bare_face": "each element's outermost atom lies at a depth of 0.0 Å for N and 0.2 Å for Mo", "note": "The lattice lengths are the unstrained crystal's, and the bare levels the strained film's.", "bare_work_function_eV": 3.7}, "fit": "1 cell of Mo₂N(001) on 1 of PbSe(100), with [010] along [011], in 18.9 Å² and 34 atoms; the film is strained by +2.1% and +2.1% in the plane and −1.0% along its normal", "values": {"electron_barrier_eV": null, "hole_barrier_eV": null, "work_of_separation_J_per_m2": 1.47, "shortest_distance_across_A": 2.68, "interface_dipole_eV": null}, "standard_errors": {"electron_barrier_eV": null, "hole_barrier_eV": null, "interface_dipole_eV": null}, "definitions": {"electron_barrier_eV": "The substrate's conduction edge less the Fermi level.", "hole_barrier_eV": "The Fermi level less the substrate's valence edge.", "work_of_separation_J_per_m2": "The energy to part the interface into two relaxed slabs, with the film still strained.", "shortest_distance_across_A": "The shortest distance between an atom of the substrate and one of the film.", "interface_dipole_eV": "How far joining raises the film's levels against the substrate's, from where a common vacuum level puts them.", "standard_errors": "Rough allowances for tied endings, a field in a slab, charge in r²SCAN's bands or a semimetal's gap on the k-mesh. They aren't statistical, and leave out the method's own error."}, "search": ["the learned potential PET-MAD, with D3's dispersion, relaxed 32 placings, and has a work of separation of 1.55 J/m² for this one", "PbSe ends, before relaxing and in one cell of its face, in PbSe, PbSe at 3.1 Å", "Mo₂N ends, before relaxing and in one cell of its face, in Mo₂N, Mo₂N at 2.1 Å"], "other_endings": [], "bonding": "shortest distance across 2.68 Å (Mo–Se, the film's atom first); contacts within 1.17 times their covalent radii and 0.7 Å of both atoms' shortest: Mo–Se 10.6 per nm² at 2.68–2.80 Å, Mo–Pb 10.6 per nm² at 3.05–3.30 Å", "structure": {"cell_A": [[4.345, 0.0, 0.0], [0.0, 4.345, 0.0], [0.0, 0.0, 48.0]], "symbols": "Pb Se Pb Se Pb Se Pb Se Pb Se Pb Se Pb Se Pb Se Mo N Mo Mo N Mo Mo N Mo Mo N Mo Mo N Mo Mo N Mo", "substrate_atoms": 16, "positions_from_the_learned_potential_A": [[2.17, 2.17, 7.11], [4.34, 4.34, 7.09], [4.34, 4.34, 9.99], [2.17, 2.17, 10.0], [2.17, 2.17, 13.2], [0.0, 0.0, 13.2], [0.0, 0.0, 16.27], [2.17, 2.17, 16.27], [2.17, 2.17, 19.34], [0.0, 0.0, 19.34], [0.0, 0.0, 22.42], [2.17, 2.17, 22.42], [2.18, 2.29, 25.41], [4.31, 4.29, 25.38], [3.84, 1.34, 28.33], [1.84, 3.62, 28.8], [0.43, 2.58, 40.65], [0.22, 0.4, 40.91], [2.44, 0.39, 40.57], [2.48, 2.58, 38.92], [0.25, 2.53, 38.69], [0.24, 0.38, 38.78], [2.47, 0.37, 36.95], [2.46, 2.51, 36.83], [0.3, 2.6, 36.64], [0.29, 0.4, 35.07], [2.46, 0.55, 34.9], [2.45, 2.66, 34.79], [0.27, 2.66, 33.0], [0.27, 0.54, 33.02], [2.48, 0.36, 32.8], [2.42, 2.64, 31.15], [0.26, 2.42, 30.96], [0.41, 0.18, 31.0]], "relaxed_positions_A": [[2.17, 2.17, 7.11], [4.34, 4.34, 7.09], [4.34, 4.34, 9.99], [2.17, 2.17, 10.0], [2.17, 2.17, 13.2], [0.0, 0.0, 13.2], [0.0, 0.0, 16.27], [2.17, 2.17, 16.27], [2.17, 2.17, 19.34], [0.0, 0.0, 19.34], [0.0, 0.0, 22.42], [2.17, 2.17, 22.42], [2.12, 2.32, 25.38], [4.31, 4.34, 25.38], [3.69, 1.31, 28.36], [1.75, 3.63, 28.76], [0.51, 2.59, 40.69], [0.3, 0.41, 40.94], [2.51, 0.4, 40.61], [2.56, 2.59, 38.96], [0.33, 2.54, 38.72], [0.31, 0.39, 38.82], [2.55, 0.38, 36.98], [2.54, 2.52, 36.86], [0.37, 2.61, 36.68], [0.36, 0.43, 35.09], [2.52, 0.41, 34.91], [2.53, 2.6, 34.8], [0.36, 2.59, 33.03], [0.34, 0.43, 33.06], [2.56, 0.41, 32.8], [2.5, 2.65, 31.13], [0.3, 2.55, 31.02], [0.5, 0.35, 31.02]], "largest_force_eV_per_A": 0.072}, "notes_on_the_results": {"warnings": ["Spin–orbit coupling may close or invert PbSe's gap, so its edges may be out by a few tenths of an eV.", "The Fermi level has reached r²SCAN's own conduction band, whose carriers hold it back, so the barriers are less sure. The edges are read just behind the relaxed atoms.", "The joined cell has rearranged, moving an atom of Se in PbSe by 1.5 Å, and another search could end elsewhere.", "The comparison with measurements had no search of the whole zone, and took every spin–orbit shift from r²SCAN, so it doesn't test how the edges of PbSe are found here."], "why_null": "Values of electron_barrier_eV, hole_barrier_eV and interface_dipole_eV that aren't known to be sound are left out."}, "run_times": ["structure search with the learned potential PET-MAD and D3 (34 atoms): 77 s on 16 vCPUs (AMD EPYC).", "r²SCAN+rVV10 potentials and edges of a bulk crystal in our DFT code (2 atoms): 4 s on 16 vCPUs (AMD EPYC).", "HSE06 band edges of a bulk crystal in our DFT code (2 atoms): 6 s on 16 vCPUs (AMD EPYC).", "r²SCAN+rVV10 relaxation of a slab in our DFT code, 3 runs (16 to 34 atoms): 38 to 99 s each on 16 vCPUs (AMD EPYC, Intel Xeon).", "r²SCAN+rVV10 single point of a slab in our DFT code, 3 runs (16 to 34 atoms): 11 to 69 s each on 16 vCPUs (AMD EPYC).", "HSE06 band edges of PbSe, at listed points and over the zone, in our DFT code (2 atoms): 9 s on 16 vCPUs (Intel Xeon).", "HSE06 band edges of PbSe over the zone, without and with spin–orbit coupling, each started from r²SCAN, in our DFT code (2 atoms): 41 s on 16 vCPUs (Intel Xeon)."]}